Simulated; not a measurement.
{"film": "amorphous In–Sn–Zn oxide (In:Sn:Zn = 4:1:1)", "defect": "one H in an oxygen vacancy", "series": "Single H atoms in oxygen vacancies in amorphous In–Sn–Zn oxide (In:Sn:Zn = 4:1:1), from site to site", "method": "Plane-wave PAW DFT in our DFT code, at the one k-point (¼, ¼, ¼) and at the film's own fixed lattice. r²SCAN found the structures, with the middle of a smooth cutoff at 330 eV in the searches and then at 540 eV. HSE06, DD-PBE0 and HISS are single points at those structures, at 510 eV. DD-PBE0 has 1/ε∞ = 0.248 of exact exchange, by the film's calculated ε∞, and HISS is a double range-separated hybrid. An even number of electrons was relaxed without spin, and then tested for a lower magnetic state in r²SCAN, but in the hybrids only at saddles with a narrow gap. \"HSE06, relaxed\" is no single point, but has each structure converged again in HSE06. At each charge DFT relaxed starting structures about the site, and for a full shell that stayed there a learned potential proposed more. The lowest form at the site was taken, which needn't be the lowest in the cell. Where hops were searched, it then settled, step by step, into any lower minimum that it reaches with its electrons kept, either over less than 0.2 eV or, if that minimum is no hop away, by a way no higher than its lowest hop. Values are for the settled form unless they say otherwise. Only forms with the H on metal were searched, and a hydroxyl beside trapped electrons may lie lower, as one did by 1.1 eV in r²SCAN in a cell of amorphous SnO₂. Further electrons count as the defect's if a metal within 4.2 Å of the H has a good share of them, so their trap may be a new bond beside it. Some starts at −1 moved metals, an O or the H by 1 to 3 Å to make room for one, and how fast such a form arises is unknown. The learned potential followed up only the first round of those starts, and only where that gave a new or lower form. A hop moves an O or H by over 1.5 Å to another site, or changes what an H is bonded to. It keeps any trapped electrons at every minimum and saddle on its way, and in r²SCAN has a barrier back of at least 0.15 eV. Its barrier is r²SCAN's highest saddle over the start, with no zero-point energy or correction for images. Where it has several, those within 0.1 eV of that one were tested too, and some lower ones, as where its prefactor is large. Its rate adds the waiting time over any of them that lengthens the wait by a quarter or more in some method. An untested one may still be the slowest. A rate is along that one way, and counts no time in any minimum but the start. A hop's end may fall further. A single hop may be undone, so these aren't the activation energies of diffusion. Climbing-image nudged elastic bands (NEBs) ran towards the likeliest neighbouring minima. A saddle was sought at each hump, and any that converged was relaxed down both sides, until saddles, or NEBs with no hump, joined the two ends, or a few rounds had run. The lowest hops found are given, with each sort of end in turn. Rates are from harmonic transition-state theory with quantum modes and no thermal expansion, times Skodje and Truhlar's tunnelling factor for a parabolic barrier. A prefactor is one saddle's rate divided by exp(−barrier/kT), so it includes the zero-point energy, which the barrier leaves out. Every method's rate has r²SCAN's prefactor, in which any other mode within 15 cm⁻¹ of zero counts as 15. The modes are the whole cell's, at the lower cutoff. Structures and charges are r²SCAN's. A metal counts as bonded to O and to H within 2.65 and 2.45 Å for In, 2.6 and 2.35 Å for Sn and 2.5 and 2.25 Å for Zn. A bond to O is broken or made if it passes that by 0.15 Å on both sides. Coordinates are in Å from the O, the vacant site, the H or the middle of two H.", "film's_making": "The film is modelled by 6 cubic and periodic cells of 150 atoms, with no surface and no hydrogen of their own. They're fully oxidised (In at +3, Sn at +4, Zn at +2), so no cation dopes them, and they have no carriers. A learned potential cooled each from a melt, at 30 K/ps from 1,900 to 700 K, at no pressure. Its cations began mixed at random, and cells so small can't show whether they would separate. r²SCAN relaxed the cells to zero pressure, though a cube keeps a shear stress, mostly of 1 to 2 GPa, and aged them: it put a vacancy (neutral, and +2) or a proton at each O, or a hydride beside each metal atom, relaxed, undid that and relaxed again, and kept forms that were over 0.04 eV lower with no O–O or metal–metal bond. A wider search can still find lower ones. A sputtered or ALD film isn't made so, and its structure may differ.", "known_errors": "A random sample of defects was repeated, across some tens of amorphous oxides of In or Sn with various other cations. At the same structures, 55 r²SCAN barriers differed in VASP by 0.04 eV (root mean square; 5% of their mean). Against the RPA at the same structures, 227 barriers differed by 14% of their mean in r²SCAN, 8% in HSE06, 7% in DD-PBE0 and 18% in HISS (root mean squares). On average r²SCAN's were 7% lower, and HISS's 7% higher. The following tests are of the same methods in amorphous In–Ga–Zn oxides, and not in this film. At 34 sites r²SCAN's search was repeated with twice the effort and another seed. Of their 50 lowest barriers, 37 stayed within 0.05 eV. The rest moved by a median of 24%, and three several-fold, mostly as the defect began in another form. At the full cutoff and with opposite finite differences, 12 hops' r²SCAN prefactors moved by 0.08 of a decade (root mean square; 20%), but the harmonic approximation itself wasn't tested. Converged again in cells eight times as large, in r²SCAN at the lower cutoff, 61 barriers moved by 0.10 eV (root mean square; 12% of their mean), and most where the defect rearranges the film widely. Nine more had saddles whose filled level lay over r²SCAN's conduction edge or within 0.3 eV of it, and at least four of those ionised. Even with their electrons kept at the defect, the nine fell by 25% on average (17% in HSE06 at those structures), and two by over 75%.", "lab_check": "Nothing that this method gives for defects in this film has been checked against measurements. Against six measured amorphous oxides with Sn or Mg, HSE06's gaps were on average 31% too narrow, and HISS's and DD-PBE0's 12 and 15% off (root mean squares). What follows is of the same method in oxides of In, Ga and Zn alone. We found no measured barrier or rate that is known to be this defect's, so these values are unchecked. Models of films' anneals and transistors' drift that were built on like calculations have missed their tests against measurements.", "cell": {"atoms": "In40 Sn10 Zn10 O90", "side_Å": 12.47, "film's_density_g/cm³": 6.72}, "site": "cell 2, site 140 (In2SnZn), an O that was chosen at random, apart from its cell's others", "charges": [{"charge": "+1", "start": {"vacant_O_site_in_the_perfect_film": {"its_metals_(and_how_many_O_each_has)": "Zn at 2.06 Å (4 O), Sn at 2.07 Å (6 O), In at 2.31 Å (6 O), In at 2.48 Å (6 O)", "Bader_charge_e": -1.28, "electron's_potential_energy_over_the_mean_at_O_eV": -0.12}, "hydrogen_is": "H on metal", "hydrogen": [{"nearest_O_Å": 2.639, "its_metals": "Sn at 1.77 Å (5 O), In at 2.42 Å (5 O)", "Bader_charge_e": -0.42}]}, "search": "36 relaxations at neighbouring places, 32 NEBs and 33 saddles", "ionising": "It can give electrons to the conduction band, as it becomes a hydroxyl. In r²SCAN the lowest such way found has its top 0.94 eV over the start. That is only an upper bound, and has no rate, since the band lies well over its true edge at this k-point.", "hops": [{"hop": "from H on metal to a hydroxyl", "saddles_on_the_way": 1, "H_moves_Å": [1.13], "film's_change": {"furthest_move": "O by 0.68 Å", "move_over_0.5_Å": "2 O and 1 In", "bonds_broken": "2 In–O", "bonds_made": "3 In–O"}, "saddle": {"its_unstable_mode_moves_most": "H", "hydrogen": [{"nearest_O_Å": 1.475, "its_metals": "Sn at 1.88 Å (5 O)", "Bader_charge_e": -0.02}], "atoms_within_3.5_Å_of_the_moving_H_xyz": "H 0.00 0.00 0.00; O 0.69 -0.76 -1.06; Sn -0.78 0.83 1.50; In -1.23 -1.70 -1.54; In 2.50 -0.77 -0.01; Zn -0.08 2.00 -2.01; O 1.75 -1.28 1.90; O -1.29 2.58 0.50; O -1.32 -0.94 2.55; O 1.03 1.77 2.22; O -0.17 -3.09 0.64; O 1.66 2.37 -1.37; O -2.61 -0.13 -1.98; O -3.14 0.77 1.04; O -2.76 -2.07 0.01", "imaginary_wavenumber_cm⁻¹": 878}, "end": {"hydrogen_is": "a hydroxyl", "hydrogen": [{"nearest_O_Å": 0.981, "next_O_Å": 2.86, "between_those_O_Å": 2.57, "nearest_O's_metals": "In at 2.14 Å (5 O), In at 2.38 Å (6 O), In at 2.56 Å (6 O)", "Bader_charge_e": 0.5}], "trapped_electrons": {"of_the_highest_filled_level": "Sn with 5 O has 25% (and gains 0.88 e)"}}, "end_over_the_start_eV": {"r²SCAN": -0.02, "HSE06": -0.02, "DD-PBE0": 0.0, "HISS": 0.22}, "barrier_eV": {"r²SCAN": 0.7, "HSE06": 0.79, "DD-PBE0": 0.8, "HISS": 1.05, "HSE06, relaxed": 0.78}, "barrier's_range_across_methods": {"eV": 0.35, "percent_of_their_mean": 43}, "zero-point_change_eV": -0.11, "rates": {"100 °C": {"prefactor_THz": 1100.0, "log10_of_the_rate_per_second": {"r²SCAN": 5.6, "HSE06": 4.4, "DD-PBE0": 4.3, "HISS": 0.9, "HSE06, relaxed": 4.5}, "range_in_decades": 4.7, "H's_rate_over_D's": 2.3}, "250 °C": {"prefactor_THz": 470.0, "log10_of_the_rate_per_second": {"r²SCAN": 8.0, "HSE06": 7.1, "DD-PBE0": 7.0, "HISS": 4.6, "HSE06, relaxed": 7.2}, "range_in_decades": 3.4, "H's_rate_over_D's": 1.8}, "400 °C": {"prefactor_THz": 320.0, "log10_of_the_rate_per_second": {"r²SCAN": 9.3, "HSE06": 8.6, "DD-PBE0": 8.5, "HISS": 6.7, "HSE06, relaxed": 8.7}, "range_in_decades": 2.6, "H's_rate_over_D's": 1.6}}, "notes": ["At the end, in r²SCAN, the highest filled level lies over the conduction edge or within 0.3 eV of it, so in a larger cell the band may take its electrons.", "At the end, relaxing in HSE06 led to another structure, with a move of 1.7 Å, so that has no value."]}, {"hop": "H moves among the metals", "saddles_on_the_way": 2, "H_moves_Å": [2.25], "film's_change": {"furthest_move": "O by 2.53 Å", "move_over_0.5_Å": "7 O and 2 In", "bonds_broken": "7 In–O, 1 Sn–O and 1 Zn–O", "bonds_made": "7 In–O, 1 Sn–O and 1 Zn–O"}, "saddle": {"its_unstable_mode_moves_most": "O", "hydrogen": [{"nearest_O_Å": 2.427, "its_metals": "Sn at 1.75 Å (5 O), In at 2.32 Å (5 O)", "Bader_charge_e": -0.39}], "moving_O's_metals": "In at 2.01 Å (6 O), In at 2.10 Å (6 O), In at 2.11 Å (6 O)", "atoms_within_3.5_Å_of_the_moving_O_xyz": "O 0.00 0.00 0.00; In 0.43 -0.05 -1.96; In 0.16 1.48 1.49; In -0.70 -1.59 1.19; O 0.65 -0.43 2.57; O -1.89 1.26 1.77; O -2.22 1.25 -1.56; O -1.35 -2.73 -0.49; O 1.99 2.20 0.95; O 2.23 1.10 -1.90; O 1.39 -2.33 -1.58; In -3.12 0.56 0.21; In 3.24 0.87 -0.06; O -1.24 -0.87 -3.00; O 0.97 -3.04 1.28; O -2.98 -1.29 1.15", "imaginary_wavenumber_cm⁻¹": 47}, "end": {"hydrogen_is": "H on metal", "hydrogen": [{"nearest_O_Å": 2.16, "its_metals": "Sn at 1.72 Å (5 O), Sn at 2.19 Å (6 O)", "Bader_charge_e": -0.41}]}, "end_over_the_start_eV": {"r²SCAN": 0.52, "HSE06": 0.42, "DD-PBE0": 0.43, "HISS": 0.41}, "barrier_eV": {"r²SCAN": 0.71, "HSE06": 0.65, "DD-PBE0": 0.66, "HISS": 0.7, "HSE06, relaxed": 0.65}, "barrier's_range_across_methods": {"eV": 0.06, "percent_of_their_mean": 9}, "zero-point_change_eV": 0.01, "rates": {"100 °C": {"prefactor_THz": 3.0, "log10_of_the_rate_per_second": {"r²SCAN": 2.9, "HSE06": 3.7, "DD-PBE0": 3.6, "HISS": 3.0, "HSE06, relaxed": 3.7}, "range_in_decades": 0.8, "H's_rate_over_D's": 0.9}, "250 °C": {"prefactor_THz": 3.2, "log10_of_the_rate_per_second": {"r²SCAN": 5.7, "HSE06": 6.2, "DD-PBE0": 6.2, "HISS": 5.8, "HSE06, relaxed": 6.3}, "range_in_decades": 0.6, "H's_rate_over_D's": 1.0}, "400 °C": {"prefactor_THz": 3.4, "log10_of_the_rate_per_second": {"r²SCAN": 7.2, "HSE06": 7.6, "DD-PBE0": 7.6, "HISS": 7.3, "HSE06, relaxed": 7.7}, "range_in_decades": 0.5, "H's_rate_over_D's": 1.0}}, "notes": ["At the end, relaxing in HSE06 led to another structure, with a move of 0.6 Å, so that has no value."]}, {"hop": "from H on metal to a hydroxyl", "saddles_on_the_way": 1, "H_moves_Å": [2.0], "film's_change": {"furthest_move": "O by 1.14 Å", "move_over_0.5_Å": "2 O and 1 In", "bonds_broken": "1 In–O and 1 Zn–O", "bonds_made": "2 In–O and 1 Zn–O"}, "saddle": {"its_unstable_mode_moves_most": "H", "hydrogen": [{"nearest_O_Å": 1.484, "its_metals": "Sn at 1.82 Å (5 O), In at 2.35 Å (6 O)", "Bader_charge_e": -0.06}], "atoms_within_3.5_Å_of_the_moving_H_xyz": "H 0.00 0.00 0.00; O -0.80 0.01 -1.25; Sn 0.08 0.60 1.72; In -0.06 -1.98 -1.28; Zn 0.48 1.58 -1.73; O -0.46 2.34 0.71; O -2.34 0.54 1.23; O -1.86 -2.25 0.03; O -0.39 -1.19 2.71; In -2.96 -0.45 -0.55; O 2.11 -2.08 -1.09; O 1.88 1.49 2.33; O 2.38 2.05 -1.33; O 0.63 -3.34 0.72", "imaginary_wavenumber_cm⁻¹": 1001}, "end": {"hydrogen_is": "a hydroxyl", "hydrogen": [{"nearest_O_Å": 0.971, "next_O_Å": 1.98, "between_those_O_Å": 2.95, "nearest_O's_metals": "Zn at 2.02 Å (4 O), In at 2.14 Å (6 O)", "Bader_charge_e": 0.58}], "trapped_electrons": {"of_the_highest_filled_level": "Sn with 4 O has 26% (and gains 0.84 e)"}}, "end_over_the_start_eV": {"r²SCAN": -0.65, "HSE06": -0.68, "DD-PBE0": -0.65, "HISS": -0.41, "HSE06, relaxed": -0.71}, "barrier_eV": {"r²SCAN": 0.76, "HSE06": 0.88, "DD-PBE0": 0.89, "HISS": 1.18, "HSE06, relaxed": 0.87}, "barrier's_range_across_methods": {"eV": 0.42, "percent_of_their_mean": 46}, "zero-point_change_eV": -0.09, "rates": {"100 °C": {"prefactor_THz": 190.0, "log10_of_the_rate_per_second": {"r²SCAN": 4.1, "HSE06": 2.4, "DD-PBE0": 2.3, "HISS": -1.6, "HSE06, relaxed": 2.5}, "range_in_decades": 5.7, "H's_rate_over_D's": 2.3}, "250 °C": {"prefactor_THz": 85.0, "log10_of_the_rate_per_second": {"r²SCAN": 6.7, "HSE06": 5.5, "DD-PBE0": 5.4, "HISS": 2.6, "HSE06, relaxed": 5.5}, "range_in_decades": 4.0, "H's_rate_over_D's": 1.8}, "400 °C": {"prefactor_THz": 61.0, "log10_of_the_rate_per_second": {"r²SCAN": 8.1, "HSE06": 7.2, "DD-PBE0": 7.1, "HISS": 5.0, "HSE06, relaxed": 7.3}, "range_in_decades": 3.1, "H's_rate_over_D's": 1.6}}, "notes": ["At the end, in r²SCAN, the highest filled level lies over the conduction edge or within 0.3 eV of it, so in a larger cell the band may take its electrons."]}]}], "note_on_the_runs": "A run of rough relaxations has up to four, with the time of all and the steps of the longest.", "run_times": ["rough r²SCAN relaxations of a search, in our DFT code, 9 runs (150 atoms): 405 to 730 s each on 4 vCPUs (AMD EPYC, AMD EPYC 9755).", "rough r²SCAN bands, with their saddles and descents, in our DFT code, 32 runs (150 atoms): 313 to 6,120 s each on 4 vCPUs (AMD EPYC, AMD EPYC 9755, Intel Xeon).", "r²SCAN saddle search and single point, in our DFT code, 4 runs (150 atoms): 234 to 256 s each on 8 vCPUs (AMD EPYC 9755).", "single points in HSE06, DD-PBE0, HISS, with the search for lower states, in our DFT code, 6 runs (150 atoms): 37 to 89 s each on one H100.", "HSE06 saddle search and single point, in our DFT code, 3 runs (150 atoms): 27 to 40 s each on one H100.", "r²SCAN relaxation and single point, in our DFT code, 3 runs (150 atoms): 188 to 301 s each on 8 vCPUs (AMD EPYC 9755).", "HSE06 relaxation and single point, in our DFT code, 3 runs (150 atoms): 23 to 41 s each on one H100.", "the whole cell's rough r²SCAN force constants, by finite differences, in our DFT code, 4 runs (150 atoms): 151 to 168 s each on one H100."]}